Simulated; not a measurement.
{"property": "local vibrational modes of a defect", "host": "bixbyite Sc₂O₃", "formula": "Sc2O3", "defect": "Al on a site of Sc paired with F on a site of O", "symbol": "Al_Sc–F_O", "charge": "-1", "space_group_of_the_host": "Ia-3", "series": ["Local modes of Al on a site of Sc paired with another defect, in bixbyite Sc₂O₃", "Local modes of Al_Sc–F_O in bixbyite Sc₂O₃, by charge", "Local modes of Al_Sc–F_O(-1) across hosts"], "method": "Every value is calculated by DFT, and not measured, in the plane-wave PAW program VASP 6.6.1, and is in the meta-GGA r²SCAN unless it's under another method's name. The cell has 160 sites, on the lattice of r²SCAN in our DFT code, with one mean-value k-point, a cutoff of 500 eV and the PAW files Al, F_GW_new, O_GW_new and Sc_sv_GW. Its charge has a uniform background, and its forces no correction for that. Each run began with a rough one in PBEsol, from neutral atoms, whose mismatch in charge can set off a BRMIX warning there. The form and spin that it starts from were the lowest at this charge in HSE06, in a search of many sites, shapes and spins in our DFT code, on an earlier build, in which this charge is stable for some Fermi levels. That leaves out states whose carrier spreads into the host's bands. Such a search misses a lower form in about 4% of cases. r²SCAN relaxed that start, and moved each light atom (Al#1 and F#2) by ±0.02 Å along three axes. The other force constants began as the perfect supercell's in r²SCAN, with guessed springs for new bonds. Those that a local mode needs were then calculated, by further moves along it, until at least 95% of it lay along calculated moves. That analysis is by our own code. To compare methods, r²SCAN, the screened hybrid HSE06 and the GGAs PBEsol and RPBE were each set to relax the defect in a cell of 80 sites with one k-point, and to move one light atom there along its stiffest axis. All keep that one lattice. Each method's own would change its values. There is no dispersion term, spin–orbit coupling, temperature or zero-point expansion of the lattice.", "lab_check": "For modes of heavier atoms, r²SCAN passed a check against 45 measured lines in semiconductors, with none in an oxide. It found no mode for one. Its harmonic values of the rest were 2.0% off on average and 9% at worst, and its changes between defects in one host were 8% off, with the right sign in 269 of the 270 that were over 3%. HSE06 was about 2% off, and PBEsol and RPBE 3 to 4% too low. Over both H and heavier atoms, 45 isotope shifts were 4.6% off. Most of the measured lines were read in abstracts, reviews and tables, and no mode in a gap of the host's bands was among them.", "known_error": "Most defects' modes in such crystals differ by under 3% between this cell and a smaller one. But among those for which the smaller was given up, as here, they differed by up to 15%, and no cell larger than this one was tried. Harder PAW files at 950 eV changed 115 defects' modes by 0.5% on average and 7% at most. Moving every atom changed three defects' by at most 0.2%. A mode near a band's edge can count as local in one cell and not in another, and one can be missed if it's weakly localised, above all in a gap, or if it lies mostly on a displaced neighbour. Under 1,000 cm⁻¹ HSE06's values, which come from its forces, are now and then rough. ", "definitions": "A local mode here lies outside the perfect crystal's phonon bands (over 1% above their top, or in a gap and 2.5% clear of them), and has at least 30% of its kinetic energy on the light atoms and their neighbours. The defect's other atoms may have modes of their own, which are given apart, and only where they were calculated and lie over 2% above the bands. The point group is that of the atoms within about 3 Å of the defect, to 0.05 Å. Modes that it makes degenerate are given as one, at their mean, since the cell's shape and its k-points can split them, and can lower the point group too. Wavenumbers are harmonic unless they're called anharmonic, and are for each element's commonest isotope. Whether a mode shows in infrared absorption or Raman scattering isn't calculated. A light atom's force constants and own wavenumbers are with every other atom held, along its three principal axes, and aren't lines of a spectrum. Its quartiles are those of the wavenumbers among which its kinetic energy along that axis is shared once all atoms move. Inside the host's bands these are rough, since they rest mostly on the perfect crystal's force constants, and are no sharp lines. A small v is a vacancy.", "notes": ["In the search this charge was not stable in r²SCAN, so it may not occur in equilibrium.", "A smaller cell, of 80 sites, was tried first and given up. A light atom's bond came out 1.0% off the search's."], "structure_in_r²SCAN": {"shape": "One Al lies on a 6-fold site of Sc, with 5 O at 1.87 to 1.98 Å and 1 F at 1.95 Å. One F lies 0.40 Å from a 4-fold site of O, with 1 Al at 1.95 Å, 3 Sc at 2.19 to 2.31 Å and 5 O at 2.50 to 2.83 Å. Those two atoms are 1.95 Å apart.", "point_group": "C1", "atoms_Å": {"Al#1": "0.000 0.000 0.000", "F#2": "0.683 -1.258 -1.318", "O#3": "-0.795 1.223 1.172", "O#4": "1.274 -0.921 1.126", "O#5": "-1.195 0.738 -1.358", "O#6": "-1.255 -1.310 0.751", "O#7": "1.344 1.116 -0.923", "Sc#8": "0.159 -2.717 -2.871", "Sc#9": "2.174 -0.049 -2.565", "Sc#10": "2.427 -2.294 -0.204"}, "largest_force_left_eV/Å": 0.006}, "electrons_in_r²SCAN": {"net_spin_μB": 0, "least_gap_within_one_spin_at_the_k_point_eV": 0.6, "energies_of_other_net_spins_above_it_unrelaxed_with_80_sites_and_one_k_point_eV": {"2 μB": 0.59}}, "top_of_the_host's_phonon_bands_in_r²SCAN": "703 cm⁻¹, from the force constants of a perfect cell of 160 sites. Those lack the long-range field of the longest longitudinal optical waves, which may lie higher, or in a gap. Without that field a gap among the optical bands can also close, and a mode in it then isn't listed.", "local_modes": "In r²SCAN none was found about Al#1 and F#2, whose motion is shared among the host's own modes, or only weakly localised.", "light_atoms_in_r²SCAN": [{"atom": "Al#1", "neighbours_Å": {"O#3": 1.871, "O#4": 1.933, "F#2": 1.946, "O#5": 1.954, "O#6": 1.963, "O#7": 1.976}, "principal_axes": [{"axis": "-0.57 0.66 0.48", "force_constant_eV/Å²": 19.5, "own_wavenumber_cm⁻¹": 443, "quartiles_cm⁻¹": [320, 450, 500]}, {"axis": "-0.15 0.50 -0.86", "force_constant_eV/Å²": 15.1, "own_wavenumber_cm⁻¹": 391, "quartiles_cm⁻¹": [290, 380, 450]}, {"axis": "0.81 0.56 0.19", "force_constant_eV/Å²": 11.9, "own_wavenumber_cm⁻¹": 346, "quartiles_cm⁻¹": [260, 290, 390]}]}, {"atom": "F#2", "neighbours_Å": {"Al#1": 1.946, "Sc#8": 2.194, "Sc#9": 2.289, "Sc#10": 2.314, "O#7": 2.496, "O#4": 2.537, "O#5": 2.741}, "principal_axes": [{"axis": "0.14 0.72 0.68", "force_constant_eV/Å²": 11.9, "own_wavenumber_cm⁻¹": 413, "quartiles_cm⁻¹": [340, 390, 470]}, {"axis": "0.41 0.59 -0.70", "force_constant_eV/Å²": 5.97, "own_wavenumber_cm⁻¹": 292, "quartiles_cm⁻¹": [240, 260, 280]}, {"axis": "0.90 -0.37 0.21", "force_constant_eV/Å²": 4.82, "own_wavenumber_cm⁻¹": 263, "quartiles_cm⁻¹": [220, 230, 250]}]}], "own_wavenumber_of_Al#1_along_its_stiffest_axis": {"by_method_with_80_sites_and_one_k_point_cm⁻¹": {"r²SCAN": 442, "HSE06": 440, "PBEsol": 425, "RPBE": 435}, "methods'_range_as_%_of_their_mean": 4.0}, "bonds_by_method_with_80_sites_and_one_k_point_Å": {"mean from Al#1 to O#3 and O#4": {"r²SCAN": 1.904, "HSE06": 1.904, "PBEsol": 1.913, "RPBE": 1.908}, "F#2–Al#1": {"r²SCAN": 1.95, "HSE06": 1.951, "PBEsol": 1.974, "RPBE": 1.967}}, "host_crystal": {"primitive_cell_Å": ["4.9169 4.9169 4.9169", "4.9169 -4.9169 -4.9169", "-4.9169 4.9169 -4.9169"], "supercell_matrices": {"160 sites": [[1, 2, 1], [-2, -1, -1], [-1, 0, 1]], "80 sites": [[1, 0, 1], [0, 1, 1], [-1, -1, 0]]}}, "run_times": ["r²SCAN relaxation, force constants and local modes, in VASP, in the small cell (80 atoms): 3,407 s on 16 vCPUs (AMD EPYC).", "r²SCAN relaxation, force constants and local modes, in VASP, in the main cell (160 atoms): 4,570 s on 32 vCPUs (Intel Xeon).", "r²SCAN relaxation and displacements, in VASP, in the small cell (80 atoms): 869 s on 16 vCPUs (Intel Xeon).", "HSE06 relaxation and displacements, in VASP, in the small cell (80 atoms): 2,493 s on 32 vCPUs (AMD EPYC).", "PBEsol relaxation and displacements, in VASP, in the small cell (80 atoms): 612 s on 16 vCPUs (AMD EPYC).", "RPBE relaxation and displacements, in VASP, in the small cell (80 atoms): 614 s on 16 vCPUs (AMD EPYC).", "r²SCAN single point at another spin, in VASP, in the small cell (80 atoms): 294 s on 16 vCPUs (AMD EPYC)."]}